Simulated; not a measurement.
{"series": "The 180° wall on (010), with the tetragonal pattern reversed and the polar layers in register, which is locally Pbca, moving so that the threefold oxygens pass through the cations' plane, into the next tetrahedron along c, in ZrO₂ alloyed with Ce, in arrangement 1", "what_changes": "the share of its Zr that is replaced", "about": "These values are gathered from the members' own records, and the series may have further members that aren't given here. A pair of members is compared in the methods that have both. The methods disagree on it if two put it in opposite orders, each by more than any stated margin, and it's otherwise too close to tell if one is within that margin. Signs are counted likewise. A percentage is null where the mean size is within the margin. Agreement between methods doesn't show that they're right.", "quantities": [{"quantity": "the wall's energy, in mJ/m²", "methods_and_checks": ["Plane-wave PAW DFT at 0 K in the DFT code. The structures are r²SCAN+rVV10's, and the other methods are single points on those, scaled to their own lattices. No directly measured wall energy was found to check these against."], "members": [{"member": "7.1%", "r²SCAN+rVV10": -25.0, "r²SCAN": -13.0, "PBEsol": -18.0, "LDA": -28.0, "HSE06": -3.0}, {"member": "12.5%", "r²SCAN+rVV10": -24.0, "r²SCAN": -12.0, "PBEsol": -17.0, "LDA": -26.0, "HSE06": 0.0}, {"member": "17.9%", "r²SCAN+rVV10": -17.0, "r²SCAN": -4.0, "PBEsol": -10.0, "LDA": -18.0, "HSE06": 9.0}, {"member": "25.0%", "r²SCAN+rVV10": 3.0, "r²SCAN": 14.0, "PBEsol": 11.0, "LDA": 8.0, "HSE06": 25.0}], "agreement": {"margin": 10.0, "all methods": {"on_each_member's_sign": {"agree": 0, "disagree": 0, "too_close_to_tell": 4}, "on_each_pair's_order": {"agree": 3, "disagree": 0, "too_close_to_tell": 3}}, "r²SCAN against r²SCAN+rVV10": {"on_each_member's_sign": {"agree": 2, "disagree": 0, "too_close_to_tell": 2}, "on_each_pair's_order": {"agree": 3, "disagree": 0, "too_close_to_tell": 3}, "mean_difference": 12.0, "mean_absolute_difference_as_percent_of_the_mean_size": 69.6, "mean_absolute_difference_in_changes_between_members_as_percent_of_their_mean_size": 6.6}, "PBEsol against r²SCAN+rVV10": {"on_each_member's_sign": {"agree": 2, "disagree": 0, "too_close_to_tell": 2}, "on_each_pair's_order": {"agree": 3, "disagree": 0, "too_close_to_tell": 3}, "mean_difference": 7.25, "mean_absolute_difference_as_percent_of_the_mean_size": 42.0, "mean_absolute_difference_in_changes_between_members_as_percent_of_their_mean_size": 3.3}, "LDA against r²SCAN+rVV10": {"on_each_member's_sign": {"agree": 3, "disagree": 0, "too_close_to_tell": 1}, "on_each_pair's_order": {"agree": 3, "disagree": 0, "too_close_to_tell": 3}, "mean_difference": -0.25, "mean_absolute_difference_as_percent_of_the_mean_size": 15.9, "mean_absolute_difference_in_changes_between_members_as_percent_of_their_mean_size": 27.5}, "HSE06 against r²SCAN+rVV10": {"on_each_member's_sign": {"agree": 0, "disagree": 0, "too_close_to_tell": 4}, "on_each_pair's_order": {"agree": 3, "disagree": 0, "too_close_to_tell": 3}, "mean_difference": 23.5, "mean_absolute_difference_as_percent_of_the_mean_size": 136.2, "mean_absolute_difference_in_changes_between_members_as_percent_of_their_mean_size": 15.4}}}, {"quantity": "the mean barrier to one step of the wall, in mJ/m²", "methods_and_checks": ["Plane-wave PAW DFT at 0 K in the DFT code. The structures are r²SCAN+rVV10's, and the other methods are single points on those, scaled to their own lattices. These barriers are for a periodic cell, and none has been checked against a measurement. In AlN eight defects' effects on one changed by 100% of their mean size, on average, in a cell of twice the area."], "members": [{"member": "7.1%", "r²SCAN+rVV10": 215.0, "r²SCAN": 222.0, "PBEsol": 214.0, "LDA": 232.0, "HSE06": 247.0}, {"member": "12.5%", "r²SCAN+rVV10": 236.0, "r²SCAN": 244.0, "PBEsol": 235.0, "LDA": 254.0, "HSE06": 268.0}, {"member": "17.9%", "r²SCAN+rVV10": 272.0, "r²SCAN": 278.0, "PBEsol": 271.0, "LDA": 296.0, "HSE06": 302.0}, {"member": "25.0%", "r²SCAN+rVV10": 312.0, "r²SCAN": 317.0, "PBEsol": 311.0, "LDA": 343.0, "HSE06": 339.0}], "agreement": {"margin": 10.0, "all methods": {"on_each_member's_sign": {"agree": 4, "disagree": 0}, "on_each_pair's_order": {"agree": 6, "disagree": 0}}, "r²SCAN against r²SCAN+rVV10": {"on_each_member's_sign": {"agree": 4, "disagree": 0}, "on_each_pair's_order": {"agree": 6, "disagree": 0}, "mean_difference": 6.5, "mean_absolute_difference_as_percent_of_the_mean_size": 2.5, "mean_absolute_difference_in_changes_between_members_as_percent_of_their_mean_size": 3.1}, "PBEsol against r²SCAN+rVV10": {"on_each_member's_sign": {"agree": 4, "disagree": 0}, "on_each_pair's_order": {"agree": 6, "disagree": 0}, "mean_difference": -1.0, "mean_absolute_difference_as_percent_of_the_mean_size": 0.4, "mean_absolute_difference_in_changes_between_members_as_percent_of_their_mean_size": 0.0}, "LDA against r²SCAN+rVV10": {"on_each_member's_sign": {"agree": 4, "disagree": 0}, "on_each_pair's_order": {"agree": 6, "disagree": 0}, "mean_difference": 22.5, "mean_absolute_difference_as_percent_of_the_mean_size": 8.7, "mean_absolute_difference_in_changes_between_members_as_percent_of_their_mean_size": 14.7}, "HSE06 against r²SCAN+rVV10": {"on_each_member's_sign": {"agree": 4, "disagree": 0}, "on_each_pair's_order": {"agree": 6, "disagree": 0}, "mean_difference": 30.2, "mean_absolute_difference_as_percent_of_the_mean_size": 11.7, "mean_absolute_difference_in_changes_between_members_as_percent_of_their_mean_size": 5.2}}}]}